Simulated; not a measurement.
{"series": "Thermal ALD on Mo₅Si₃(110) with SiH3N(CH3)2", "what_changes": "the metal's precursor", "about": "These values are gathered from the members' own records, and the series may have further members that aren't given here. A pair of members is compared in the methods that have both. The methods disagree on it if two put it in opposite orders, each by more than any stated margin, and it's otherwise too close to tell if one is within that margin. Signs are counted likewise. A percentage is null where the mean size is within the margin. Agreement between methods doesn't show that they're right.", "quantities": [{"quantity": "the lowest temperature at which the precursor by itself goes on depositing its metal, or a carbide, nitride, oxide or phosphide of it, in K", "methods_and_checks": ["Our own mean-field simulations of thermal ALD on one face of the film, every 25 °C from 50 to 650 °C, with rate constants from plane-wave DFT: rev-vdW-DF2's structures and vibrations, and each functional's single points. Doses are 10 Pa of the precursor for 2 s and 100 Pa of each co-reactant for 10 s. optB88-vdW is close kin to rev-vdW-DF2, and RPBE has no dispersion, which can give a molecule a false barrier to landing. The model has only the film's own surface and buries free carbon only where a quantity says so, so it can miss the decomposition that ends a real window. It assumes that by-products never return, so that an uphill cycle can run, that a dose of Si or B limits itself, and that just one layer of a compound film can react in a cycle, and mixes freely. It also assumes that H and a co-reactant's own species don't crowd the precursor's, though in DFT's layers they do. Many windows rest on that, so a note gives rev-vdW-DF2's value with shared crowding where it differs. Each cycle has its own list of steps, whose choice can change a carbon-bearing precursor's growth hundreds of times, and decide whether there is any. A full layer can jam, since a step's products need their whole size in it, which can give a false lack of growth. Growth can be very sensitive to those sizes: making one residue 7% smaller cut one cycle's a hundredfold, and giving fragments that differ only in H their own sizes, in place of one, moved some onsets by over 200 K, in several functionals alike. Growth counts as the film's where it's near its composition, the precursor doesn't go on depositing with its residues, and no one foreign solid stays favoured, with over one atom a nm² of its foreign elements on the face, through all the doses (in unlimited growth, the precursor's) of the last cycle, or of most of the last ones where they swing. One usually is after some dose, so a real film may be impure. Growth doesn't count as self-limited where a longer dose of the precursor, or of a co-reactant with Al or Zn, was found to raise the deposit steeply, to several layers. All four functionals put every checked deposition from a halide, a carbonyl or RuO4 too far uphill, by about half of its enthalpy's mean size, so a lack of growth, or etching, may be false even where they agree. This model missed our pass mark against published processes (70% of each outcome right, and temperatures within 50 K, better than guessing their median and 75% in order). So did an earlier version, whose cases guided its changes. It ran at its own doses, on flat faces, and is fitted to no case, but wasn't built blind to any. Growth counted, self-limited or not, at any temperature that the paper tried, unless one foreign solid stayed favoured. The figures are rev-vdW-DF2's. Its new cases are too few for a pass. Of 6 processes that grew the metal, it grew it in 3, but all of those are just old cases with one more dose. In 6 that grew an oxide or a nitride, it grew no metal, but nothing else either. For 7 precursors, its temperatures of decomposition were a mean 219 K from the published ones (42% of the absolute temperature; +162 K with its sign), or 120 K (23%; +40 K) if their carbon can become graphite, against 85 K for guessing their median. Many of the published ones are only upper bounds, and one is disputed. On the old cases, which are no test of the changes, it grew the metal in 19 of the 24 that did (RPBE in 4, and rev-vdW-DF2 in 2 if every adsorbate crowds every other), and wrongly in 3 of the 11 that didn't. It was off by 78 K (16%; +58 K) in 18 lowest reported temperatures of growth, against 47 K for guessing, and by 267 K (50%; +255 K) in 8 of decomposition, or 126 K (24%; +37 K) with graphite, against 86 K. Temperatures outside 50 to 650 °C count as those ends, and without graphite 9 of the 15 precursors didn't decompose below 650 °C. Most of the processes that grew the metal burn the ligands of Ru, Rh or Ir, and none confirms the model's growth from a chloride, or of a silicide or an aluminide. The model also missed our pass mark on published processes for Co, Cu, Ni, Pt, W and four nitrides, with no silicide or aluminide among them. They were listed beforehand, but the model was then changed after runs on closely related cycles, and a few weren't calculated. In rev-vdW-DF2 it grew the metal in 13 of 15 that did (7 if every adsorbate crowds every other, and 4 in RPBE), though two of those were only a Cu precursor's own decomposition. The count stayed at 13 until more of nitrogen's steps were added, which made it 14, but that came after these results had been seen, so the gain is no test. It grew the metal in just 2 of 12 more that had been set aside as poorer tests. It grew a conducting nitride in 2 of 10 that did, and only from 450 °C. Of 28 that gave an oxide, another nitride or nothing, it wrongly grew the conductor in 11 (4 with that crowding), and nothing in 14. With O₂ or O₃ as the only co-reactant, all 12 processes of Co, Cu, Ni and W really gave oxides, but it gave the metal in 7. It was off by a mean 122 K (23% of the absolute temperature; +89 K with its sign) in 11 lowest reported temperatures of growth, most of all on the nitrides, against 79 K for guessing their median. In 11 temperatures of decomposition, many only bounds and none on Cu or Ni, it was off by 264 K (51%; +264 K), or 135 K (26%; +84 K) with graphite, against 66 K. Those figures count as 650 °C the 2 that didn't grow below that, and the 7 that didn't decompose (1 with graphite)."], "members": [{"member": "Mo((CH3)3CN)2(N(CH3)2)2", "note": "No temperature can be given in RPBE. Any metal from the precursor by itself grows at this compound face's rates, though it would soon cover the face, so such growth may be false. At 425 to 450 °C in rev-vdW-DF2; 500 to 550 °C in r²SCAN+rVV10; 375 to 475 °C in optB88-vdW the deposit rises in step with the precursor's dose, though the precursor alone deposits almost nothing. That run has only the shared steps, and may crowd the precursor's own O, N or Si differently, so either result may be false. The precursor's carbon has no sink in the model's main runs, so any that stays shuts the face, and limits the growth by assumption. A lack of deposition by the precursor alone, or a window's upper end, is therefore no sign that it's stable. In the other limit, if its carbon can also become graphite with no barrier, which may be too easy, the precursor alone first goes on depositing at 475 °C in rev-vdW-DF2. Only bare C atoms and chains become graphite, so any other fragments can jam the face, and delay that by over 100 K.", "rev-vdW-DF2": 748.0, "r²SCAN+rVV10": 848.0, "optB88-vdW": 798.0}, {"member": "Mo(C6H6)2", "note": "No temperature can be given in rev-vdW-DF2, r²SCAN+rVV10, optB88-vdW and RPBE. The precursor's carbon has no sink in the model's main runs, so any that stays shuts the face, and limits the growth by assumption. A lack of deposition by the precursor alone, or a window's upper end, is therefore no sign that it's stable. In the other limit, if its carbon can also become graphite with no barrier, which may be too easy, the precursor alone first goes on depositing at 500 °C in rev-vdW-DF2. Only bare C atoms and chains become graphite, so any other fragments can jam the face, and delay that by over 100 K."}, {"member": "Mo(CO)6", "note": "No temperature can be given in RPBE. Any metal from the precursor by itself grows at this compound face's rates, though it would soon cover the face, so such growth may be false. The precursor's carbon has no sink in the model's main runs, so any that stays shuts the face, and limits the growth by assumption. A lack of deposition by the precursor alone, or a window's upper end, is therefore no sign that it's stable. In the other limit, if its carbon can also become graphite with no barrier, which may be too easy, the precursor alone first goes on depositing at 450 °C in rev-vdW-DF2. Only bare C atoms and chains become graphite, so any other fragments can jam the face, and delay that by over 100 K.", "rev-vdW-DF2": 723.0, "r²SCAN+rVV10": 648.0}, {"member": "Mo(N(CH3)2)4", "note": "No temperature can be given in RPBE. Any metal from the precursor by itself grows at this compound face's rates, though it would soon cover the face, so such growth may be false. The precursor's carbon has no sink in the model's main runs, so any that stays shuts the face, and limits the growth by assumption. A lack of deposition by the precursor alone, or a window's upper end, is therefore no sign that it's stable. In the other limit, if its carbon can also become graphite with no barrier, which may be too easy, the precursor alone first goes on depositing at 200 °C in rev-vdW-DF2. Only bare C atoms and chains become graphite, so any other fragments can jam the face, and delay that by over 100 K.", "rev-vdW-DF2": 473.0, "r²SCAN+rVV10": 498.0, "optB88-vdW": 473.0}, {"member": "MoBr4", "note": "None up to 923 K in RPBE. Any metal from the precursor by itself grows at this compound face's rates, though it would soon cover the face, so such growth may be false. MoBr3 leaves as fast as its vapour pressure in the model allows at 400 °C in r²SCAN+rVV10. That rate is an upper bound, and the pressure can be several powers of ten off, so any etching, onset or end of growth there is unsure.", "rev-vdW-DF2": 823.0, "r²SCAN+rVV10": 873.0, "optB88-vdW": 798.0}, {"member": "MoCl4", "note": "None up to 923 K in rev-vdW-DF2, r²SCAN+rVV10, optB88-vdW and RPBE. MoCl3 leaves as fast as its vapour pressure in the model allows at 350 °C in r²SCAN+rVV10; 375 °C in optB88-vdW. That rate is an upper bound, and the pressure can be several powers of ten off, so any etching, onset or end of growth there is unsure."}, {"member": "MoCl5", "note": "None up to 923 K in rev-vdW-DF2, r²SCAN+rVV10, optB88-vdW and RPBE."}, {"member": "MoF5", "note": "None up to 923 K in rev-vdW-DF2, optB88-vdW and RPBE. Any metal from the precursor by itself grows at this compound face's rates, though it would soon cover the face, so such growth may be false. MoF4 leaves as fast as its vapour pressure in the model allows at 100 to 150 °C in rev-vdW-DF2; 200 to 275 °C in r²SCAN+rVV10; 150 to 225 °C in optB88-vdW. That rate is an upper bound, and the pressure can be several powers of ten off, so any etching, onset or end of growth there is unsure. Near or below the simulated amounts of F*, DFT's layers rebuild the face or react, so their saturation is unsure, and a real face may go on reacting.", "r²SCAN+rVV10": 523.0}, {"member": "MoF6", "note": "None up to 923 K in rev-vdW-DF2, r²SCAN+rVV10, optB88-vdW and RPBE. Near or below the simulated amounts of F*, DFT's layers rebuild the face or react, so their saturation is unsure, and a real face may go on reacting."}, {"member": "MoH2Cp2", "note": "No temperature can be given in rev-vdW-DF2, r²SCAN+rVV10, optB88-vdW and RPBE. The precursor's carbon has no sink in the model's main runs, so any that stays shuts the face, and limits the growth by assumption. A lack of deposition by the precursor alone, or a window's upper end, is therefore no sign that it's stable. In the other limit, if its carbon can also become graphite with no barrier, which may be too easy, the precursor alone first goes on depositing at 625 °C in rev-vdW-DF2. Only bare C atoms and chains become graphite, so any other fragments can jam the face, and delay that by over 100 K."}, {"member": "MoI4", "note": "Any metal from the precursor by itself grows at this compound face's rates, though it would soon cover the face, so such growth may be false. MoI3 leaves as fast as its vapour pressure in the model allows at 400 to 500 °C in rev-vdW-DF2; 425 to 550 °C in r²SCAN+rVV10; 425 to 500 °C in optB88-vdW. That rate is an upper bound, and the pressure can be several powers of ten off, so any etching, onset or end of growth there is unsure. In rev-vdW-DF2 MoI4's dose is over 10,000 times its vapour pressure at 50 to 75 °C, so it would probably just condense there. The model doesn't let it, so any growth there may be false.", "rev-vdW-DF2": 698.0, "r²SCAN+rVV10": 798.0, "optB88-vdW": 673.0, "RPBE": 623.0}, {"member": "MoO2Br2", "note": "None up to 923 K in rev-vdW-DF2, r²SCAN+rVV10, optB88-vdW and RPBE. MoOBr2 or SiO leaves as fast as its vapour pressure in the model allows at 550 to 575 °C in rev-vdW-DF2; 375 °C in r²SCAN+rVV10; 575 °C in optB88-vdW. That rate is an upper bound, and the pressure can be several powers of ten off, so any etching, onset or end of growth there is unsure. Near or below the simulated amounts of O*, DFT's layers rebuild the face or react, so their saturation is unsure, and a real face may go on reacting."}, {"member": "MoO2Cl2", "note": "None up to 923 K in rev-vdW-DF2, r²SCAN+rVV10, optB88-vdW and RPBE. MoOCl2 or SiO leaves as fast as its vapour pressure in the model allows at 550 to 575 °C in rev-vdW-DF2; 350 °C in r²SCAN+rVV10; 575 °C in optB88-vdW. That rate is an upper bound, and the pressure can be several powers of ten off, so any etching, onset or end of growth there is unsure. Near or below the simulated amounts of O*, DFT's layers rebuild the face or react, so their saturation is unsure, and a real face may go on reacting."}, {"member": "MoOCl4", "note": "None up to 923 K in rev-vdW-DF2, r²SCAN+rVV10, optB88-vdW and RPBE. Near or below the simulated amounts of O*, DFT's layers rebuild the face or react, so their saturation is unsure, and a real face may go on reacting."}]}, {"quantity": "the lowest temperature at which one dose of the precursor by itself leaves a C atom a nm² in broken ligands, in K", "methods_and_checks": ["Our own mean-field simulations of thermal ALD on one face of the film, every 25 °C from 50 to 650 °C, with rate constants from plane-wave DFT: rev-vdW-DF2's structures and vibrations, and each functional's single points. Doses are 10 Pa of the precursor for 2 s and 100 Pa of each co-reactant for 10 s. optB88-vdW is close kin to rev-vdW-DF2, and RPBE has no dispersion, which can give a molecule a false barrier to landing. The model has only the film's own surface and buries free carbon only where a quantity says so, so it can miss the decomposition that ends a real window. It assumes that by-products never return, so that an uphill cycle can run, that a dose of Si or B limits itself, and that just one layer of a compound film can react in a cycle, and mixes freely. It also assumes that H and a co-reactant's own species don't crowd the precursor's, though in DFT's layers they do. Many windows rest on that, so a note gives rev-vdW-DF2's value with shared crowding where it differs. Each cycle has its own list of steps, whose choice can change a carbon-bearing precursor's growth hundreds of times, and decide whether there is any. A full layer can jam, since a step's products need their whole size in it, which can give a false lack of growth. Growth can be very sensitive to those sizes: making one residue 7% smaller cut one cycle's a hundredfold, and giving fragments that differ only in H their own sizes, in place of one, moved some onsets by over 200 K, in several functionals alike. Growth counts as the film's where it's near its composition, the precursor doesn't go on depositing with its residues, and no one foreign solid stays favoured, with over one atom a nm² of its foreign elements on the face, through all the doses (in unlimited growth, the precursor's) of the last cycle, or of most of the last ones where they swing. One usually is after some dose, so a real film may be impure. Growth doesn't count as self-limited where a longer dose of the precursor, or of a co-reactant with Al or Zn, was found to raise the deposit steeply, to several layers. All four functionals put every checked deposition from a halide, a carbonyl or RuO4 too far uphill, by about half of its enthalpy's mean size, so a lack of growth, or etching, may be false even where they agree. This model missed our pass mark against published processes (70% of each outcome right, and temperatures within 50 K, better than guessing their median and 75% in order). So did an earlier version, whose cases guided its changes. It ran at its own doses, on flat faces, and is fitted to no case, but wasn't built blind to any. Growth counted, self-limited or not, at any temperature that the paper tried, unless one foreign solid stayed favoured. The figures are rev-vdW-DF2's. Its new cases are too few for a pass. Of 6 processes that grew the metal, it grew it in 3, but all of those are just old cases with one more dose. In 6 that grew an oxide or a nitride, it grew no metal, but nothing else either. For 7 precursors, its temperatures of decomposition were a mean 219 K from the published ones (42% of the absolute temperature; +162 K with its sign), or 120 K (23%; +40 K) if their carbon can become graphite, against 85 K for guessing their median. Many of the published ones are only upper bounds, and one is disputed. On the old cases, which are no test of the changes, it grew the metal in 19 of the 24 that did (RPBE in 4, and rev-vdW-DF2 in 2 if every adsorbate crowds every other), and wrongly in 3 of the 11 that didn't. It was off by 78 K (16%; +58 K) in 18 lowest reported temperatures of growth, against 47 K for guessing, and by 267 K (50%; +255 K) in 8 of decomposition, or 126 K (24%; +37 K) with graphite, against 86 K. Temperatures outside 50 to 650 °C count as those ends, and without graphite 9 of the 15 precursors didn't decompose below 650 °C. Most of the processes that grew the metal burn the ligands of Ru, Rh or Ir, and none confirms the model's growth from a chloride, or of a silicide or an aluminide. The model also missed our pass mark on published processes for Co, Cu, Ni, Pt, W and four nitrides, with no silicide or aluminide among them. They were listed beforehand, but the model was then changed after runs on closely related cycles, and a few weren't calculated. In rev-vdW-DF2 it grew the metal in 13 of 15 that did (7 if every adsorbate crowds every other, and 4 in RPBE), though two of those were only a Cu precursor's own decomposition. The count stayed at 13 until more of nitrogen's steps were added, which made it 14, but that came after these results had been seen, so the gain is no test. It grew the metal in just 2 of 12 more that had been set aside as poorer tests. It grew a conducting nitride in 2 of 10 that did, and only from 450 °C. Of 28 that gave an oxide, another nitride or nothing, it wrongly grew the conductor in 11 (4 with that crowding), and nothing in 14. With O₂ or O₃ as the only co-reactant, all 12 processes of Co, Cu, Ni and W really gave oxides, but it gave the metal in 7. It was off by a mean 122 K (23% of the absolute temperature; +89 K with its sign) in 11 lowest reported temperatures of growth, most of all on the nitrides, against 79 K for guessing their median. In 11 temperatures of decomposition, many only bounds and none on Cu or Ni, it was off by 264 K (51%; +264 K), or 135 K (26%; +84 K) with graphite, against 66 K. Those figures count as 650 °C the 2 that didn't grow below that, and the 7 that didn't decompose (1 with graphite)."], "members": [{"member": "Mo((CH3)3CN)2(N(CH3)2)2", "note": "None up to 923 K in RPBE. Perhaps lower in rev-vdW-DF2, r²SCAN+rVV10 and optB88-vdW. Any metal from the precursor by itself grows at this compound face's rates, though it would soon cover the face, so such growth may be false. At 425 to 450 °C in rev-vdW-DF2; 500 to 550 °C in r²SCAN+rVV10; 375 to 475 °C in optB88-vdW the deposit rises in step with the precursor's dose, though the precursor alone deposits almost nothing. That run has only the shared steps, and may crowd the precursor's own O, N or Si differently, so either result may be false. The precursor's carbon has no sink in the model's main runs, so any that stays shuts the face, and limits the growth by assumption. A lack of deposition by the precursor alone, or a window's upper end, is therefore no sign that it's stable. In the other limit, if its carbon can also become graphite with no barrier, which may be too easy, the precursor alone first goes on depositing at 475 °C in rev-vdW-DF2. Only bare C atoms and chains become graphite, so any other fragments can jam the face, and delay that by over 100 K.", "rev-vdW-DF2": 323.0, "r²SCAN+rVV10": 323.0, "optB88-vdW": 323.0}, {"member": "Mo(C6H6)2", "note": "None up to 923 K in RPBE. Perhaps lower in rev-vdW-DF2, r²SCAN+rVV10 and optB88-vdW. The precursor's carbon has no sink in the model's main runs, so any that stays shuts the face, and limits the growth by assumption. A lack of deposition by the precursor alone, or a window's upper end, is therefore no sign that it's stable. In the other limit, if its carbon can also become graphite with no barrier, which may be too easy, the precursor alone first goes on depositing at 500 °C in rev-vdW-DF2. Only bare C atoms and chains become graphite, so any other fragments can jam the face, and delay that by over 100 K.", "rev-vdW-DF2": 323.0, "r²SCAN+rVV10": 323.0, "optB88-vdW": 323.0}, {"member": "Mo(CO)6", "note": "None up to 923 K in rev-vdW-DF2, r²SCAN+rVV10, optB88-vdW and RPBE. Any metal from the precursor by itself grows at this compound face's rates, though it would soon cover the face, so such growth may be false. The precursor's carbon has no sink in the model's main runs, so any that stays shuts the face, and limits the growth by assumption. A lack of deposition by the precursor alone, or a window's upper end, is therefore no sign that it's stable. In the other limit, if its carbon can also become graphite with no barrier, which may be too easy, the precursor alone first goes on depositing at 450 °C in rev-vdW-DF2. Only bare C atoms and chains become graphite, so any other fragments can jam the face, and delay that by over 100 K."}, {"member": "Mo(N(CH3)2)4", "note": "None up to 923 K in RPBE. Perhaps lower in rev-vdW-DF2, r²SCAN+rVV10 and optB88-vdW. Any metal from the precursor by itself grows at this compound face's rates, though it would soon cover the face, so such growth may be false. The precursor's carbon has no sink in the model's main runs, so any that stays shuts the face, and limits the growth by assumption. A lack of deposition by the precursor alone, or a window's upper end, is therefore no sign that it's stable. In the other limit, if its carbon can also become graphite with no barrier, which may be too easy, the precursor alone first goes on depositing at 200 °C in rev-vdW-DF2. Only bare C atoms and chains become graphite, so any other fragments can jam the face, and delay that by over 100 K.", "rev-vdW-DF2": 323.0, "r²SCAN+rVV10": 323.0, "optB88-vdW": 323.0}, {"member": "MoH2Cp2", "note": "Perhaps lower in rev-vdW-DF2, r²SCAN+rVV10 and optB88-vdW. The precursor's carbon has no sink in the model's main runs, so any that stays shuts the face, and limits the growth by assumption. A lack of deposition by the precursor alone, or a window's upper end, is therefore no sign that it's stable. In the other limit, if its carbon can also become graphite with no barrier, which may be too easy, the precursor alone first goes on depositing at 625 °C in rev-vdW-DF2. Only bare C atoms and chains become graphite, so any other fragments can jam the face, and delay that by over 100 K.", "rev-vdW-DF2": 323.0, "r²SCAN+rVV10": 323.0, "optB88-vdW": 323.0, "RPBE": 773.0}], "agreement": {"margin": 25.0, "all methods but RPBE": {"on_each_member's_sign": {"agree": 4, "disagree": 0}, "on_each_pair's_order": {"agree": 0, "disagree": 0, "too_close_to_tell": 6}}, "all methods": {"on_each_member's_sign": {"agree": 4, "disagree": 0}, "on_each_pair's_order": {"agree": 0, "disagree": 0, "too_close_to_tell": 6}}, "r²SCAN+rVV10 against rev-vdW-DF2": {"on_each_member's_sign": {"agree": 4, "disagree": 0}, "on_each_pair's_order": {"agree": 0, "disagree": 0, "too_close_to_tell": 6}, "mean_difference": 0.0, "mean_absolute_difference_as_percent_of_the_mean_size": 0.0, "mean_absolute_difference_in_changes_between_members_as_percent_of_their_mean_size": null}, "optB88-vdW against rev-vdW-DF2": {"on_each_member's_sign": {"agree": 4, "disagree": 0}, "on_each_pair's_order": {"agree": 0, "disagree": 0, "too_close_to_tell": 6}, "mean_difference": 0.0, "mean_absolute_difference_as_percent_of_the_mean_size": 0.0, "mean_absolute_difference_in_changes_between_members_as_percent_of_their_mean_size": null}}}, {"quantity": "the lowest temperature at which the precursor by itself goes on depositing if its carbon can also become graphite with no barrier, in K", "methods_and_checks": ["Our own mean-field simulations of thermal ALD on one face of the film, every 25 °C from 50 to 650 °C, with rate constants from plane-wave DFT: rev-vdW-DF2's structures and vibrations, and each functional's single points. Doses are 10 Pa of the precursor for 2 s and 100 Pa of each co-reactant for 10 s. optB88-vdW is close kin to rev-vdW-DF2, and RPBE has no dispersion, which can give a molecule a false barrier to landing. The model has only the film's own surface and buries free carbon only where a quantity says so, so it can miss the decomposition that ends a real window. It assumes that by-products never return, so that an uphill cycle can run, that a dose of Si or B limits itself, and that just one layer of a compound film can react in a cycle, and mixes freely. It also assumes that H and a co-reactant's own species don't crowd the precursor's, though in DFT's layers they do. Many windows rest on that, so a note gives rev-vdW-DF2's value with shared crowding where it differs. Each cycle has its own list of steps, whose choice can change a carbon-bearing precursor's growth hundreds of times, and decide whether there is any. A full layer can jam, since a step's products need their whole size in it, which can give a false lack of growth. Growth can be very sensitive to those sizes: making one residue 7% smaller cut one cycle's a hundredfold, and giving fragments that differ only in H their own sizes, in place of one, moved some onsets by over 200 K, in several functionals alike. Growth counts as the film's where it's near its composition, the precursor doesn't go on depositing with its residues, and no one foreign solid stays favoured, with over one atom a nm² of its foreign elements on the face, through all the doses (in unlimited growth, the precursor's) of the last cycle, or of most of the last ones where they swing. One usually is after some dose, so a real film may be impure. Growth doesn't count as self-limited where a longer dose of the precursor, or of a co-reactant with Al or Zn, was found to raise the deposit steeply, to several layers. All four functionals put every checked deposition from a halide, a carbonyl or RuO4 too far uphill, by about half of its enthalpy's mean size, so a lack of growth, or etching, may be false even where they agree. This model missed our pass mark against published processes (70% of each outcome right, and temperatures within 50 K, better than guessing their median and 75% in order). So did an earlier version, whose cases guided its changes. It ran at its own doses, on flat faces, and is fitted to no case, but wasn't built blind to any. Growth counted, self-limited or not, at any temperature that the paper tried, unless one foreign solid stayed favoured. The figures are rev-vdW-DF2's. Its new cases are too few for a pass. Of 6 processes that grew the metal, it grew it in 3, but all of those are just old cases with one more dose. In 6 that grew an oxide or a nitride, it grew no metal, but nothing else either. For 7 precursors, its temperatures of decomposition were a mean 219 K from the published ones (42% of the absolute temperature; +162 K with its sign), or 120 K (23%; +40 K) if their carbon can become graphite, against 85 K for guessing their median. Many of the published ones are only upper bounds, and one is disputed. On the old cases, which are no test of the changes, it grew the metal in 19 of the 24 that did (RPBE in 4, and rev-vdW-DF2 in 2 if every adsorbate crowds every other), and wrongly in 3 of the 11 that didn't. It was off by 78 K (16%; +58 K) in 18 lowest reported temperatures of growth, against 47 K for guessing, and by 267 K (50%; +255 K) in 8 of decomposition, or 126 K (24%; +37 K) with graphite, against 86 K. Temperatures outside 50 to 650 °C count as those ends, and without graphite 9 of the 15 precursors didn't decompose below 650 °C. Most of the processes that grew the metal burn the ligands of Ru, Rh or Ir, and none confirms the model's growth from a chloride, or of a silicide or an aluminide. The model also missed our pass mark on published processes for Co, Cu, Ni, Pt, W and four nitrides, with no silicide or aluminide among them. They were listed beforehand, but the model was then changed after runs on closely related cycles, and a few weren't calculated. In rev-vdW-DF2 it grew the metal in 13 of 15 that did (7 if every adsorbate crowds every other, and 4 in RPBE), though two of those were only a Cu precursor's own decomposition. The count stayed at 13 until more of nitrogen's steps were added, which made it 14, but that came after these results had been seen, so the gain is no test. It grew the metal in just 2 of 12 more that had been set aside as poorer tests. It grew a conducting nitride in 2 of 10 that did, and only from 450 °C. Of 28 that gave an oxide, another nitride or nothing, it wrongly grew the conductor in 11 (4 with that crowding), and nothing in 14. With O₂ or O₃ as the only co-reactant, all 12 processes of Co, Cu, Ni and W really gave oxides, but it gave the metal in 7. It was off by a mean 122 K (23% of the absolute temperature; +89 K with its sign) in 11 lowest reported temperatures of growth, most of all on the nitrides, against 79 K for guessing their median. In 11 temperatures of decomposition, many only bounds and none on Cu or Ni, it was off by 264 K (51%; +264 K), or 135 K (26%; +84 K) with graphite, against 66 K. Those figures count as 650 °C the 2 that didn't grow below that, and the 7 that didn't decompose (1 with graphite)."], "members": [{"member": "Mo((CH3)3CN)2(N(CH3)2)2", "note": "No temperature can be given in RPBE. Any metal from the precursor by itself grows at this compound face's rates, though it would soon cover the face, so such growth may be false. At 425 to 450 °C in rev-vdW-DF2; 500 to 550 °C in r²SCAN+rVV10; 375 to 475 °C in optB88-vdW the deposit rises in step with the precursor's dose, though the precursor alone deposits almost nothing. That run has only the shared steps, and may crowd the precursor's own O, N or Si differently, so either result may be false. The precursor's carbon has no sink in the model's main runs, so any that stays shuts the face, and limits the growth by assumption. A lack of deposition by the precursor alone, or a window's upper end, is therefore no sign that it's stable. In the other limit, if its carbon can also become graphite with no barrier, which may be too easy, the precursor alone first goes on depositing at 475 °C in rev-vdW-DF2. Only bare C atoms and chains become graphite, so any other fragments can jam the face, and delay that by over 100 K.", "rev-vdW-DF2": 748.0, "r²SCAN+rVV10": 823.0, "optB88-vdW": 798.0}, {"member": "Mo(C6H6)2", "note": "No temperature can be given in RPBE. The precursor's carbon has no sink in the model's main runs, so any that stays shuts the face, and limits the growth by assumption. A lack of deposition by the precursor alone, or a window's upper end, is therefore no sign that it's stable. In the other limit, if its carbon can also become graphite with no barrier, which may be too easy, the precursor alone first goes on depositing at 500 °C in rev-vdW-DF2. Only bare C atoms and chains become graphite, so any other fragments can jam the face, and delay that by over 100 K.", "rev-vdW-DF2": 773.0, "r²SCAN+rVV10": 823.0, "optB88-vdW": 773.0}, {"member": "Mo(CO)6", "note": "No temperature can be given in RPBE. Any metal from the precursor by itself grows at this compound face's rates, though it would soon cover the face, so such growth may be false. The precursor's carbon has no sink in the model's main runs, so any that stays shuts the face, and limits the growth by assumption. A lack of deposition by the precursor alone, or a window's upper end, is therefore no sign that it's stable. In the other limit, if its carbon can also become graphite with no barrier, which may be too easy, the precursor alone first goes on depositing at 450 °C in rev-vdW-DF2. Only bare C atoms and chains become graphite, so any other fragments can jam the face, and delay that by over 100 K.", "rev-vdW-DF2": 723.0, "r²SCAN+rVV10": 648.0}, {"member": "Mo(N(CH3)2)4", "note": "No temperature can be given in RPBE. Any metal from the precursor by itself grows at this compound face's rates, though it would soon cover the face, so such growth may be false. The precursor's carbon has no sink in the model's main runs, so any that stays shuts the face, and limits the growth by assumption. A lack of deposition by the precursor alone, or a window's upper end, is therefore no sign that it's stable. In the other limit, if its carbon can also become graphite with no barrier, which may be too easy, the precursor alone first goes on depositing at 200 °C in rev-vdW-DF2. Only bare C atoms and chains become graphite, so any other fragments can jam the face, and delay that by over 100 K.", "rev-vdW-DF2": 473.0, "r²SCAN+rVV10": 498.0, "optB88-vdW": 473.0}, {"member": "MoH2Cp2", "note": "No temperature can be given in r²SCAN+rVV10 and RPBE. The precursor's carbon has no sink in the model's main runs, so any that stays shuts the face, and limits the growth by assumption. A lack of deposition by the precursor alone, or a window's upper end, is therefore no sign that it's stable. In the other limit, if its carbon can also become graphite with no barrier, which may be too easy, the precursor alone first goes on depositing at 625 °C in rev-vdW-DF2. Only bare C atoms and chains become graphite, so any other fragments can jam the face, and delay that by over 100 K.", "rev-vdW-DF2": 898.0, "optB88-vdW": 848.0}]}, {"quantity": "the width of the film's window of self-limited growth up to 400 °C, in K (25 for each temperature in it)", "methods_and_checks": ["Our own mean-field simulations of thermal ALD on one face of the film, every 25 °C from 50 to 650 °C, with rate constants from plane-wave DFT: rev-vdW-DF2's structures and vibrations, and each functional's single points. Doses are 10 Pa of the precursor for 2 s and 100 Pa of each co-reactant for 10 s. optB88-vdW is close kin to rev-vdW-DF2, and RPBE has no dispersion, which can give a molecule a false barrier to landing. The model has only the film's own surface and buries free carbon only where a quantity says so, so it can miss the decomposition that ends a real window. It assumes that by-products never return, so that an uphill cycle can run, that a dose of Si or B limits itself, and that just one layer of a compound film can react in a cycle, and mixes freely. It also assumes that H and a co-reactant's own species don't crowd the precursor's, though in DFT's layers they do. Many windows rest on that, so a note gives rev-vdW-DF2's value with shared crowding where it differs. Each cycle has its own list of steps, whose choice can change a carbon-bearing precursor's growth hundreds of times, and decide whether there is any. A full layer can jam, since a step's products need their whole size in it, which can give a false lack of growth. Growth can be very sensitive to those sizes: making one residue 7% smaller cut one cycle's a hundredfold, and giving fragments that differ only in H their own sizes, in place of one, moved some onsets by over 200 K, in several functionals alike. Growth counts as the film's where it's near its composition, the precursor doesn't go on depositing with its residues, and no one foreign solid stays favoured, with over one atom a nm² of its foreign elements on the face, through all the doses (in unlimited growth, the precursor's) of the last cycle, or of most of the last ones where they swing. One usually is after some dose, so a real film may be impure. Growth doesn't count as self-limited where a longer dose of the precursor, or of a co-reactant with Al or Zn, was found to raise the deposit steeply, to several layers. All four functionals put every checked deposition from a halide, a carbonyl or RuO4 too far uphill, by about half of its enthalpy's mean size, so a lack of growth, or etching, may be false even where they agree. This model missed our pass mark against published processes (70% of each outcome right, and temperatures within 50 K, better than guessing their median and 75% in order). So did an earlier version, whose cases guided its changes. It ran at its own doses, on flat faces, and is fitted to no case, but wasn't built blind to any. Growth counted, self-limited or not, at any temperature that the paper tried, unless one foreign solid stayed favoured. The figures are rev-vdW-DF2's. Its new cases are too few for a pass. Of 6 processes that grew the metal, it grew it in 3, but all of those are just old cases with one more dose. In 6 that grew an oxide or a nitride, it grew no metal, but nothing else either. For 7 precursors, its temperatures of decomposition were a mean 219 K from the published ones (42% of the absolute temperature; +162 K with its sign), or 120 K (23%; +40 K) if their carbon can become graphite, against 85 K for guessing their median. Many of the published ones are only upper bounds, and one is disputed. On the old cases, which are no test of the changes, it grew the metal in 19 of the 24 that did (RPBE in 4, and rev-vdW-DF2 in 2 if every adsorbate crowds every other), and wrongly in 3 of the 11 that didn't. It was off by 78 K (16%; +58 K) in 18 lowest reported temperatures of growth, against 47 K for guessing, and by 267 K (50%; +255 K) in 8 of decomposition, or 126 K (24%; +37 K) with graphite, against 86 K. Temperatures outside 50 to 650 °C count as those ends, and without graphite 9 of the 15 precursors didn't decompose below 650 °C. Most of the processes that grew the metal burn the ligands of Ru, Rh or Ir, and none confirms the model's growth from a chloride, or of a silicide or an aluminide. The model also missed our pass mark on published processes for Co, Cu, Ni, Pt, W and four nitrides, with no silicide or aluminide among them. They were listed beforehand, but the model was then changed after runs on closely related cycles, and a few weren't calculated. In rev-vdW-DF2 it grew the metal in 13 of 15 that did (7 if every adsorbate crowds every other, and 4 in RPBE), though two of those were only a Cu precursor's own decomposition. The count stayed at 13 until more of nitrogen's steps were added, which made it 14, but that came after these results had been seen, so the gain is no test. It grew the metal in just 2 of 12 more that had been set aside as poorer tests. It grew a conducting nitride in 2 of 10 that did, and only from 450 °C. Of 28 that gave an oxide, another nitride or nothing, it wrongly grew the conductor in 11 (4 with that crowding), and nothing in 14. With O₂ or O₃ as the only co-reactant, all 12 processes of Co, Cu, Ni and W really gave oxides, but it gave the metal in 7. It was off by a mean 122 K (23% of the absolute temperature; +89 K with its sign) in 11 lowest reported temperatures of growth, most of all on the nitrides, against 79 K for guessing their median. In 11 temperatures of decomposition, many only bounds and none on Cu or Ni, it was off by 264 K (51%; +264 K), or 135 K (26%; +84 K) with graphite, against 66 K. Those figures count as 650 °C the 2 that didn't grow below that, and the 7 that didn't decompose (1 with graphite)."], "members": [{"member": "Mo((CH3)3CN)2(N(CH3)2)2", "note": "Any metal from the precursor by itself grows at this compound face's rates, though it would soon cover the face, so such growth may be false. At 425 to 450 °C in rev-vdW-DF2; 500 to 550 °C in r²SCAN+rVV10; 375 to 475 °C in optB88-vdW the deposit rises in step with the precursor's dose, though the precursor alone deposits almost nothing. That run has only the shared steps, and may crowd the precursor's own O, N or Si differently, so either result may be false. The precursor's carbon has no sink in the model's main runs, so any that stays shuts the face, and limits the growth by assumption. A lack of deposition by the precursor alone, or a window's upper end, is therefore no sign that it's stable. In the other limit, if its carbon can also become graphite with no barrier, which may be too easy, the precursor alone first goes on depositing at 475 °C in rev-vdW-DF2. Only bare C atoms and chains become graphite, so any other fragments can jam the face, and delay that by over 100 K. At 375 °C in optB88-vdW the cycles don't settle, but swing, and their mean is given. Such swings need the model's uniform layer, and may not be real.", "rev-vdW-DF2": 0.0, "r²SCAN+rVV10": 0.0, "optB88-vdW": 0.0, "RPBE": 0.0}, {"member": "Mo(C6H6)2", "note": "The precursor's carbon has no sink in the model's main runs, so any that stays shuts the face, and limits the growth by assumption. A lack of deposition by the precursor alone, or a window's upper end, is therefore no sign that it's stable. In the other limit, if its carbon can also become graphite with no barrier, which may be too easy, the precursor alone first goes on depositing at 500 °C in rev-vdW-DF2. Only bare C atoms and chains become graphite, so any other fragments can jam the face, and delay that by over 100 K. ", "rev-vdW-DF2": 0.0, "r²SCAN+rVV10": 0.0, "optB88-vdW": 0.0, "RPBE": 0.0}, {"member": "Mo(CO)6", "note": "Any metal from the precursor by itself grows at this compound face's rates, though it would soon cover the face, so such growth may be false. The precursor's carbon has no sink in the model's main runs, so any that stays shuts the face, and limits the growth by assumption. A lack of deposition by the precursor alone, or a window's upper end, is therefore no sign that it's stable. In the other limit, if its carbon can also become graphite with no barrier, which may be too easy, the precursor alone first goes on depositing at 450 °C in rev-vdW-DF2. Only bare C atoms and chains become graphite, so any other fragments can jam the face, and delay that by over 100 K.", "rev-vdW-DF2": 0.0, "r²SCAN+rVV10": 0.0, "optB88-vdW": 0.0, "RPBE": 0.0}, {"member": "Mo(N(CH3)2)4", "note": "Any metal from the precursor by itself grows at this compound face's rates, though it would soon cover the face, so such growth may be false. The precursor's carbon has no sink in the model's main runs, so any that stays shuts the face, and limits the growth by assumption. A lack of deposition by the precursor alone, or a window's upper end, is therefore no sign that it's stable. In the other limit, if its carbon can also become graphite with no barrier, which may be too easy, the precursor alone first goes on depositing at 200 °C in rev-vdW-DF2. Only bare C atoms and chains become graphite, so any other fragments can jam the face, and delay that by over 100 K.", "rev-vdW-DF2": 0.0, "r²SCAN+rVV10": 0.0, "optB88-vdW": 0.0, "RPBE": 0.0}, {"member": "MoBr4", "note": "Any metal from the precursor by itself grows at this compound face's rates, though it would soon cover the face, so such growth may be false. MoBr3 leaves as fast as its vapour pressure in the model allows at 350 to 450 °C in rev-vdW-DF2; 400 to 500 °C in r²SCAN+rVV10; 375 to 475 °C in optB88-vdW. That rate is an upper bound, and the pressure can be several powers of ten off, so any etching, onset or end of growth there is unsure.", "rev-vdW-DF2": 0.0, "r²SCAN+rVV10": 0.0, "optB88-vdW": 0.0, "RPBE": 0.0}, {"member": "MoCl4", "note": "MoCl3 leaves as fast as its vapour pressure in the model allows at 350 to 400 °C in rev-vdW-DF2; 350 to 425 °C in r²SCAN+rVV10; 375 to 425 °C in optB88-vdW. That rate is an upper bound, and the pressure can be several powers of ten off, so any etching, onset or end of growth there is unsure.", "rev-vdW-DF2": 0.0, "r²SCAN+rVV10": 0.0, "optB88-vdW": 0.0, "RPBE": 0.0}, {"member": "MoCl5", "note": "In rev-vdW-DF2 at 300 to 400 °C a dose converts or removes nearly all of the main solid in the one layer within reach, so with a deeper reach it might go on.", "rev-vdW-DF2": 0.0, "r²SCAN+rVV10": 0.0, "optB88-vdW": 0.0, "RPBE": 0.0}, {"member": "MoF5", "note": "Any metal from the precursor by itself grows at this compound face's rates, though it would soon cover the face, so such growth may be false. MoF4 leaves as fast as its vapour pressure in the model allows at 100 to 150 °C in rev-vdW-DF2; 200 to 275 °C in r²SCAN+rVV10; 150 to 225 °C in optB88-vdW. That rate is an upper bound, and the pressure can be several powers of ten off, so any etching, onset or end of growth there is unsure. In rev-vdW-DF2 at 325 to 400 °C a dose converts or removes nearly all of the main solid in the one layer within reach, so with a deeper reach it might go on. Near or below the simulated amounts of F*, DFT's layers rebuild the face or react, so their saturation is unsure, and a real face may go on reacting.", "rev-vdW-DF2": 0.0, "r²SCAN+rVV10": 0.0, "optB88-vdW": 0.0, "RPBE": 0.0}, {"member": "MoF6", "note": "In rev-vdW-DF2 at 350 to 400 °C a dose converts or removes nearly all of the main solid in the one layer within reach, so with a deeper reach it might go on. Near or below the simulated amounts of F*, DFT's layers rebuild the face or react, so their saturation is unsure, and a real face may go on reacting.", "rev-vdW-DF2": 0.0, "r²SCAN+rVV10": 0.0, "optB88-vdW": 0.0, "RPBE": 0.0}, {"member": "MoH2Cp2", "note": "The precursor's carbon has no sink in the model's main runs, so any that stays shuts the face, and limits the growth by assumption. A lack of deposition by the precursor alone, or a window's upper end, is therefore no sign that it's stable. In the other limit, if its carbon can also become graphite with no barrier, which may be too easy, the precursor alone first goes on depositing at 625 °C in rev-vdW-DF2. Only bare C atoms and chains become graphite, so any other fragments can jam the face, and delay that by over 100 K.", "rev-vdW-DF2": 0.0, "r²SCAN+rVV10": 0.0, "optB88-vdW": 0.0, "RPBE": 0.0}, {"member": "MoI4", "note": "Any metal from the precursor by itself grows at this compound face's rates, though it would soon cover the face, so such growth may be false. MoI3 leaves as fast as its vapour pressure in the model allows at 400 to 500 °C in rev-vdW-DF2; 425 to 550 °C in r²SCAN+rVV10; 425 to 525 °C in optB88-vdW. That rate is an upper bound, and the pressure can be several powers of ten off, so any etching, onset or end of growth there is unsure. In rev-vdW-DF2 MoI4's dose is over 10,000 times its vapour pressure at 50 to 75 °C, so it would probably just condense there. The model doesn't let it, so any growth there may be false. Growth counts as self-limited at 525 to 550 °C in r²SCAN+rVV10, though it's unlimited at a lower temperature. Only thresholds tell the two apart, so it may still rise in step with the dose.", "rev-vdW-DF2": 0.0, "r²SCAN+rVV10": 0.0, "optB88-vdW": 0.0, "RPBE": 0.0}, {"member": "MoO2Br2", "note": "MoOBr2 or SiO leaves as fast as its vapour pressure in the model allows at 550 to 650 °C in rev-vdW-DF2; 375 °C in r²SCAN+rVV10; 550 to 650 °C in optB88-vdW; 425 to 550 °C in RPBE. That rate is an upper bound, and the pressure can be several powers of ten off, so any etching, onset or end of growth there is unsure. Near or below the simulated amounts of O*, DFT's layers rebuild the face or react, so their saturation is unsure, and a real face may go on reacting.", "rev-vdW-DF2": 0.0, "r²SCAN+rVV10": 0.0, "optB88-vdW": 0.0, "RPBE": 0.0}, {"member": "MoO2Cl2", "note": "MoOCl2 or SiO leaves as fast as its vapour pressure in the model allows at 550 to 650 °C in rev-vdW-DF2; 350 °C in r²SCAN+rVV10; 550 to 650 °C in optB88-vdW; 425 to 550 °C in RPBE. That rate is an upper bound, and the pressure can be several powers of ten off, so any etching, onset or end of growth there is unsure. Near or below the simulated amounts of O*, DFT's layers rebuild the face or react, so their saturation is unsure, and a real face may go on reacting.", "rev-vdW-DF2": 0.0, "r²SCAN+rVV10": 0.0, "optB88-vdW": 0.0, "RPBE": 0.0}, {"member": "MoOCl4", "note": "SiO leaves as fast as its vapour pressure in the model allows at 550 to 650 °C in rev-vdW-DF2; 550 to 650 °C in optB88-vdW; 425 to 475 °C in RPBE. That rate is an upper bound, and the pressure can be several powers of ten off, so any etching, onset or end of growth there is unsure. At 325 °C in RPBE the cycles don't settle, but swing, and their mean is given. Such swings need the model's uniform layer, and may not be real. Up to 400 °C the film is etched as MoOCl3 in only some functionals (200 to 400 °C in RPBE), so that may be their error. Near or below the simulated amounts of O*, DFT's layers rebuild the face or react, so their saturation is unsure, and a real face may go on reacting.", "rev-vdW-DF2": 0.0, "r²SCAN+rVV10": 0.0, "optB88-vdW": 0.0, "RPBE": 0.0}], "agreement": {"margin": 25.0, "all methods but RPBE": {"on_each_member's_sign": {"agree": 0, "disagree": 0, "too_close_to_tell": 14}, "on_each_pair's_order": {"agree": 0, "disagree": 0, "too_close_to_tell": 91}}, "all methods": {"on_each_member's_sign": {"agree": 0, "disagree": 0, "too_close_to_tell": 14}, "on_each_pair's_order": {"agree": 0, "disagree": 0, "too_close_to_tell": 91}}, "r²SCAN+rVV10 against rev-vdW-DF2": {"on_each_member's_sign": {"agree": 0, "disagree": 0, "too_close_to_tell": 14}, "on_each_pair's_order": {"agree": 0, "disagree": 0, "too_close_to_tell": 91}, "mean_difference": 0.0, "mean_absolute_difference_as_percent_of_the_mean_size": null, "mean_absolute_difference_in_changes_between_members_as_percent_of_their_mean_size": null}, "optB88-vdW against rev-vdW-DF2": {"on_each_member's_sign": {"agree": 0, "disagree": 0, "too_close_to_tell": 14}, "on_each_pair's_order": {"agree": 0, "disagree": 0, "too_close_to_tell": 91}, "mean_difference": 0.0, "mean_absolute_difference_as_percent_of_the_mean_size": null, "mean_absolute_difference_in_changes_between_members_as_percent_of_their_mean_size": null}, "RPBE against rev-vdW-DF2": {"on_each_member's_sign": {"agree": 0, "disagree": 0, "too_close_to_tell": 14}, "on_each_pair's_order": {"agree": 0, "disagree": 0, "too_close_to_tell": 91}, "mean_difference": 0.0, "mean_absolute_difference_as_percent_of_the_mean_size": null, "mean_absolute_difference_in_changes_between_members_as_percent_of_their_mean_size": null}}}]}